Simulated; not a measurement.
{"material": "P6₃/mmc NbSe₂(0001) on R-3m RbSmS₂(10-14)", "family": "metals on semiconductors and insulators", "design": {"substrate": "RbSmS2", "film": "NbSe2", "fit": 1}, "method": "One abrupt interface between two stoichiometric slabs in vacuum, at 0 K, with the film strained to the substrate. Indices are on the axes of each space group's standard setting. Each crystal was relaxed beforehand in r²SCAN+rVV10 in VASP. The learned potential PET-MAD ranked its faces and endings, and with D3 chose the arrangement, and but for magnetic metals and some other magnets set the film's thinning and inner displacements and each slab's far face, which DFT holds as they are. r²SCAN+rVV10 in our DFT code (PAW, 480 eV, dipole correction) relaxed up to 6 Å on each side of the interface, and the same atoms of each slab alone, for up to three pairs of endings. The values are those of the pair with the highest work of separation less the cost of its two cuts, which is the potential's less what the bare slabs gain in DFT. Band edges are those of the unstrained bulk crystals in HSE06, plus any spin–orbit shift from r²SCAN in VASP, lined up by the atoms' potentials in each slab's middle, and followed to the interface along any field there.", "check_against_measurements": {"summary": "The barriers were compared with published measurements on 249 pairs, whatever face was measured and with a pair's two barriers related by its measured gap, and were 0.45 eV off for electrons and 0.53 for holes (root mean square), with the largest misses on wide gaps. Their differences between two substrates under one metal beat predicting none, though for electrons only narrowly without the gaps of over 5 eV, but those between two metals on one substrate didn't: they were 0.44 eV off against 0.38, though 70% of those measured at 0.2 eV or more had the right sign. The works were compared with those of 62 pairs, mostly from liquid drops on ceramics or glass and then raised by 28% (the median by which the solid metals' calculated surface energies exceed their liquids' measured surface tensions), and were 0.76 J/m² too high on average, most of all on nitrides, SiC and diamond, and their differences were worse than predicting none (1.04 against 0.54 J/m²). The dipole is unchecked. Where two metals' barriers were calculated to differ by 0.65 eV or more, the measured difference was typically a third of that, so a ranking of metals is the calculation's, and may not hold in real contacts. The 25 electron barriers that were calculated at 0.6 eV or less, with 1.5 eV or more for holes, were 0.5 eV too low on average. About a fifth of the library was added after this comparison: most of its magnets, ordered alloys and semimetals, every crystal of over 24 atoms, and those with Pr, Nd or a noble gas. Eleven electron barriers with those metals, seven of them Cr's, were then 0.77 eV off, or 0.43 without Cr on BN, which was 2.2 eV too low. Three more were stopped unfinished.", "properties": {"electron barrier": {"bar": "missed, with an error in a change of substrate of 0.63 eV, against a bar of 0.40 and 1.31 for predicting no change", "least_change_taken_as_resolved": "0.65 eV"}, "hole barrier": {"bar": "missed, with an error in a change of substrate of 0.80 eV, against a bar of 0.40 and 1.71 for predicting no change", "least_change_taken_as_resolved": "0.8 eV"}}, "failed": {"a barrier's change between two metals on one substrate": "an error of 0.44 eV, against a bar of 0.40 and 0.38 for predicting no change", "work of separation": "an error in a change of 1.04 J/m², against a bar of 0.45 and 0.54 for predicting no change"}}, "known_limit": "Against measurements of liquid metals on crystals with a gap, this method's works of separation did worse than predicting no change. They are those of ideal, clean faces, and can be many times the measured ones, above all on diamond, SiC and nitrides. Where our DFT code holds a lanthanide's 4f shell in the core, it uses pslibrary's PAW files with an added f projector. That projector was set by agreement with VASP, so a repeat in VASP isn't wholly independent.", "warnings": ["The 4f electrons of Sm are held in the core, as for a trivalent atom, by pslibrary's PAW files with an added f projector that was set by agreement with VASP.", "Nothing tests how far the two crystals would react in time, or whether this interface could be grown. Other faces, endings or oxygen contents can give very different values."], "substrate": {"formula": "RbSmS2", "space_group": "R-3m", "lattice_lengths_A": [4.138, 4.138, 22.897], "face": "(10-14)", "cells_in_the_ending": 1, "outer_planes_before_relaxing": "RbSmS, S at 0.4 Å", "on_the_relaxed_bare_face": "each element's outermost atom lies at a depth of 0.0 Å for Rb, 0.0 Å for S and 0.4 Å for Sm", "hse06_gap_eV": 3.09, "r2scan_rvv10_gap_without_spin_orbit_coupling_eV": 2.55, "spin_orbit_coupling_included": true, "bare_ionisation_energy_eV": 5.21, "bare_electron_affinity_eV": 2.12}, "film": {"formula": "NbSe2", "space_group": "P6_3/mmc", "lattice_lengths_A": [3.467, 3.467, 12.687], "face": "(0001)", "cells_in_the_ending": 1, "outer_planes_before_relaxing": "Se, Nb at 1.7 Å", "on_the_relaxed_bare_face": "each element's outermost atom lies at a depth of 0.0 Å for Se and 1.7 Å for Nb", "note": "The lattice lengths are the unstrained crystal's, and the bare levels the strained film's.", "bare_work_function_eV": 5.74}, "fit": "11 cells of NbSe₂(0001) on 3 of RbSmS₂(10-14), with [5-4-10] along [20-2-1], in 111.8 Å² and 138 atoms; the film is strained by +1.5% and −3.8% in the plane and +0.9% along its normal", "values": {"electron_barrier_eV": 2.64, "hole_barrier_eV": 0.45, "work_of_separation_J_per_m2": 0.41, "shortest_distance_across_A": 3.29, "interface_dipole_eV": 0.98}, "standard_errors": {}, "definitions": {"electron_barrier_eV": "The substrate's conduction edge less the Fermi level.", "hole_barrier_eV": "The Fermi level less the substrate's valence edge.", "work_of_separation_J_per_m2": "The energy to part the interface into two relaxed slabs, with the film still strained.", "shortest_distance_across_A": "The shortest distance between an atom of the substrate and one of the film.", "interface_dipole_eV": "How far joining raises the film's levels against the substrate's, from where a common vacuum level puts them."}, "search": ["the learned potential PET-MAD, with D3's dispersion, relaxed 32 placings, and has a work of separation of 0.55 J/m² for this one", "RbSmS₂ ends, before relaxing and in one cell of its face, in RbSmS, S at 0.4 Å", "NbSe₂ ends, before relaxing and in one cell of its face, in Se, Nb at 1.7 Å", "the potential has no spin, and was given Y in place of Sm"], "other_endings": [], "bonding": "shortest distance across 3.29 Å (Se–S, the film's atom first); contacts within 1.17 times their covalent radii and 0.7 Å of both atoms' shortest: Se–Rb 6.3 per nm² at 3.41–3.71 Å, Se–Sm 4.5 per nm² at 3.46–3.70 Å", "structure": {"cell_A": [[0.0, 9.005, 0.0], [-12.415, 0.0, 0.0], [0.0, 0.0, 40.96]], "symbols": "S Rb Sm S S Rb Sm S S Rb Sm S S Rb Sm S S Rb Sm S S Rb Sm S S Rb Sm S S Rb Sm S S Rb Sm S S Rb Sm S S Rb Sm S S Rb Sm S S Rb Sm S S Rb Sm S S Rb Sm S S Rb Sm S S Rb Sm S S Rb Sm S Se Nb Se Se Nb Se Se Nb Se Se Nb Se Se Nb Se Se Nb Se Se Nb Se Se Nb Se Se Nb Se Se Nb Se Se Nb Se Se Nb Se Se Nb Se Se Nb Se Se Nb Se Se Nb Se Se Nb Se Se Nb Se Se Nb Se Se Nb Se Se Nb Se Se Nb Se", "substrate_atoms": 72, "positions_from_the_learned_potential_A": [[-8.27, 2.27, 6.53], [-6.2, 8.54, 6.51], [-6.21, 3.98, 6.95], [-4.14, 5.89, 6.94], [-6.21, 4.09, 9.57], [-8.28, 1.41, 9.68], [-8.28, 5.98, 9.69], [-6.21, 7.82, 9.91], [-8.28, 5.89, 12.46], [-6.21, 3.3, 12.67], [-6.21, 7.8, 12.67], [-4.14, 0.71, 12.89], [-6.21, 7.79, 15.5], [-8.28, 5.2, 15.71], [-8.28, 0.7, 15.71], [-6.21, 2.61, 15.92], [-8.28, 0.66, 18.43], [-6.2, 7.05, 18.7], [-6.21, 2.53, 18.72], [-4.14, 4.38, 18.86], [-6.21, 2.55, 21.4], [-8.3, 8.92, 21.87], [-8.27, 4.45, 21.56], [-6.19, 6.18, 21.73], [-4.14, 2.27, 6.53], [-2.06, 8.54, 6.51], [-2.07, 3.98, 6.95], [-12.41, 5.89, 6.94], [-2.07, 4.09, 9.57], [-4.14, 1.41, 9.68], [-4.14, 5.98, 9.69], [-2.07, 7.82, 9.91], [-4.14, 5.89, 12.46], [-2.07, 3.3, 12.67], [-2.07, 7.8, 12.67], [-0.0, 0.71, 12.89], [-2.07, 7.79, 15.5], [-4.14, 5.2, 15.71], [-4.14, 0.7, 15.71], [-2.07, 2.61, 15.92], [-4.14, 0.65, 18.44], [-2.07, 7.04, 18.69], [-2.07, 2.52, 18.73], [-0.0, 4.39, 18.84], [-2.06, 2.57, 21.42], [-4.16, 8.9, 21.92], [-4.13, 4.45, 21.57], [-2.06, 6.2, 21.74], [-12.41, 2.27, 6.53], [-10.34, 8.54, 6.51], [-10.35, 3.98, 6.95], [-8.27, 5.89, 6.94], [-10.34, 4.09, 9.57], [-12.41, 1.41, 9.68], [-0.0, 5.98, 9.69], [-10.35, 7.82, 9.91], [-12.41, 5.89, 12.46], [-10.35, 3.3, 12.67], [-10.35, 7.8, 12.67], [-8.28, 0.71, 12.89], [-10.35, 7.79, 15.5], [-12.41, 5.2, 15.71], [-12.41, 0.7, 15.71], [-10.35, 2.61, 15.92], [-0.0, 0.66, 18.44], [-10.34, 7.06, 18.69], [-10.35, 2.53, 18.72], [-8.28, 4.38, 18.85], [-10.36, 2.58, 21.4], [-12.39, 8.97, 21.94], [-12.4, 4.47, 21.55], [-10.31, 6.21, 21.72], [-3.07, 8.32, 34.45], [-2.7, 6.4, 32.77], [-3.06, 8.33, 31.11], [-4.58, 6.95, 28.21], [-2.67, 6.42, 26.56], [-4.55, 6.96, 24.87], [-5.32, 1.78, 34.45], [-4.96, 8.85, 32.77], [-5.32, 1.78, 31.11], [-6.85, 0.42, 28.15], [-4.92, 8.89, 26.55], [-6.77, 0.42, 24.83], [-4.19, 5.05, 34.45], [-3.83, 3.12, 32.77], [-4.19, 5.05, 31.11], [-5.72, 3.7, 28.19], [-3.8, 3.18, 26.56], [-5.65, 3.73, 24.83], [-8.71, 0.96, 34.45], [-8.34, 8.04, 32.77], [-8.71, 0.96, 31.11], [-10.21, 8.61, 28.12], [-8.32, 8.05, 26.46], [-10.22, 8.6, 24.79], [-7.58, 4.23, 34.45], [-7.22, 2.31, 32.77], [-7.58, 4.23, 31.11], [-9.08, 2.88, 28.13], [-7.16, 2.37, 26.48], [-9.04, 2.88, 24.77], [-6.45, 7.51, 34.45], [-6.09, 5.58, 32.77], [-6.45, 7.51, 31.11], [-7.99, 6.15, 28.15], [-6.06, 5.63, 26.52], [-7.95, 6.13, 24.79], [-12.09, 0.14, 34.45], [-11.73, 7.22, 32.77], [-12.09, 0.14, 31.11], [-1.16, 7.78, 28.19], [-11.71, 7.24, 26.48], [-1.23, 7.78, 24.87], [-10.97, 3.41, 34.45], [-10.6, 1.49, 32.77], [-10.96, 3.42, 31.11], [-0.02, 2.05, 28.18], [-10.56, 1.54, 26.46], [-0.06, 2.06, 24.81], [-9.84, 6.69, 34.45], [-9.47, 4.76, 32.77], [-9.84, 6.69, 31.11], [-11.34, 5.32, 28.15], [-9.46, 4.8, 26.46], [-11.39, 5.3, 24.8], [-1.94, 2.59, 34.45], [-1.57, 0.67, 32.77], [-1.94, 2.6, 31.11], [-3.43, 1.23, 28.21], [-1.52, 0.71, 26.55], [-3.43, 1.25, 24.89], [-0.81, 5.87, 34.45], [-0.44, 3.94, 32.77], [-0.81, 5.87, 31.11], [-2.3, 4.5, 28.22], [-0.43, 3.97, 26.52], [-2.34, 4.51, 24.86]], "relaxed_positions_A": [[-8.27, 2.27, 6.53], [-6.2, 8.54, 6.51], [-6.21, 3.98, 6.95], [-4.14, 5.89, 6.94], [-6.21, 4.09, 9.57], [-8.28, 1.41, 9.68], [-8.28, 5.98, 9.69], [-6.21, 7.82, 9.91], [-8.28, 5.89, 12.46], [-6.21, 3.3, 12.67], [-6.21, 7.8, 12.67], [-4.14, 0.71, 12.89], [-6.21, 7.79, 15.5], [-8.28, 5.2, 15.71], [-8.28, 0.7, 15.71], [-6.21, 2.61, 15.92], [-8.29, 0.65, 18.53], [-6.22, 7.09, 18.71], [-6.21, 2.54, 18.75], [-4.14, 4.47, 18.93], [-6.23, 2.58, 21.52], [-8.32, 9.0, 21.9], [-8.28, 4.5, 21.65], [-6.21, 6.33, 21.84], [-4.14, 2.27, 6.53], [-2.06, 8.54, 6.51], [-2.07, 3.98, 6.95], [-12.41, 5.89, 6.94], [-2.07, 4.09, 9.57], [-4.14, 1.41, 9.68], [-4.14, 5.98, 9.69], [-2.07, 7.82, 9.91], [-4.14, 5.89, 12.46], [-2.07, 3.3, 12.67], [-2.07, 7.8, 12.67], [0.0, 0.71, 12.89], [-2.07, 7.79, 15.5], [-4.14, 5.2, 15.71], [-4.14, 0.7, 15.71], [-2.07, 2.61, 15.92], [-4.14, 0.65, 18.53], [-2.08, 7.09, 18.72], [-2.08, 2.54, 18.76], [-0.01, 4.48, 18.92], [-2.08, 2.6, 21.54], [-4.18, 8.98, 21.91], [-4.15, 4.51, 21.65], [-2.08, 6.34, 21.85], [-12.41, 2.27, 6.53], [-10.34, 8.54, 6.51], [-10.35, 3.98, 6.95], [-8.27, 5.89, 6.94], [-10.34, 4.09, 9.57], [-12.41, 1.41, 9.68], [-0.0, 5.98, 9.69], [-10.35, 7.82, 9.91], [-12.41, 5.89, 12.46], [-10.35, 3.3, 12.67], [-10.35, 7.8, 12.67], [-8.28, 0.71, 12.89], [-10.35, 7.79, 15.5], [-12.41, 5.2, 15.71], [-12.41, 0.7, 15.71], [-10.35, 2.61, 15.92], [-0.01, 0.65, 18.54], [-10.35, 7.09, 18.72], [-10.35, 2.54, 18.75], [-8.28, 4.48, 18.93], [-10.38, 2.6, 21.52], [-12.41, 9.02, 21.94], [-12.43, 4.52, 21.63], [-10.34, 6.35, 21.86], [-3.04, 8.36, 34.61], [-2.68, 6.44, 32.93], [-3.04, 8.37, 31.27], [-4.54, 6.96, 28.3], [-2.6, 6.41, 26.61], [-4.52, 6.96, 24.89], [-5.3, 1.81, 34.61], [-4.94, 8.89, 32.93], [-5.3, 1.82, 31.27], [-6.84, 0.44, 28.2], [-4.93, 8.82, 26.59], [-6.78, 0.45, 24.92], [-4.17, 5.09, 34.61], [-3.81, 3.16, 32.93], [-4.17, 5.09, 31.27], [-5.71, 3.72, 28.26], [-3.8, 3.24, 26.61], [-5.66, 3.75, 24.89], [-8.69, 0.99, 34.61], [-8.32, 8.07, 32.93], [-8.69, 1.0, 31.27], [-10.19, 8.63, 28.16], [-8.28, 7.98, 26.53], [-10.21, 8.62, 24.89], [-7.56, 4.27, 34.61], [-7.2, 2.34, 32.93], [-7.56, 4.27, 31.27], [-9.07, 2.91, 28.2], [-7.17, 2.4, 26.56], [-9.04, 2.91, 24.85], [-6.43, 7.54, 34.61], [-6.07, 5.62, 32.93], [-6.43, 7.55, 31.27], [-7.96, 6.14, 28.26], [-6.02, 5.7, 26.58], [-7.91, 6.12, 24.82], [-12.07, 0.18, 34.61], [-11.71, 7.25, 32.93], [-12.07, 0.18, 31.27], [-1.14, 7.81, 28.24], [-11.66, 7.17, 26.54], [-1.2, 7.8, 24.93], [-10.94, 3.45, 34.61], [-10.58, 1.52, 32.93], [-10.94, 3.45, 31.27], [-0.01, 2.09, 28.22], [-10.55, 1.59, 26.53], [-0.05, 2.09, 24.89], [-9.82, 6.72, 34.61], [-9.45, 4.8, 32.93], [-9.82, 6.73, 31.27], [-11.32, 5.33, 28.27], [-9.47, 4.88, 26.53], [-11.34, 5.32, 24.82], [-1.92, 2.63, 34.61], [-1.55, 0.71, 32.93], [-1.92, 2.63, 31.27], [-3.43, 1.26, 28.24], [-1.51, 0.74, 26.59], [-3.43, 1.28, 24.97], [-0.79, 5.91, 34.61], [-0.42, 3.98, 32.93], [-0.79, 5.91, 31.27], [-2.28, 4.52, 28.32], [-0.46, 4.06, 26.57], [-2.32, 4.54, 24.87]], "largest_force_eV_per_A": 0.07}, "run_times": ["structure search with the learned potential PET-MAD and D3 (138 atoms): 143 s on 16 vCPUs (AMD EPYC).", "r²SCAN+rVV10 potentials and edges of a bulk crystal in our DFT code (4 atoms): 11 s on 16 vCPUs (AMD EPYC).", "HSE06 band edges of a bulk crystal in our DFT code (4 atoms): 29 s on 16 vCPUs (AMD EPYC).", "r²SCAN+rVV10 relaxation of a slab in our DFT code, 3 runs (66 to 138 atoms): 36 to 805 s each on 16 vCPUs (AMD EPYC, Intel Xeon).", "r²SCAN+rVV10 single point of a slab in our DFT code, 3 runs (66 to 138 atoms): 114 to 666 s each on 16 vCPUs (AMD EPYC, Intel Xeon)."]}